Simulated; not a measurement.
{"material": "R-3 In₆WO₁₂(0001) on Fm-3m Mg₂Sn(111)", "family": "junctions of semiconductors and insulators", "design": {"substrate": "Mg2Sn", "film": "In6WO12", "fit": 1}, "method": "One abrupt interface between two stoichiometric slabs in vacuum, at 0 K, with the film strained to the substrate. Indices are on the axes of each space group's standard setting. Each crystal was relaxed beforehand in r²SCAN+rVV10 in VASP. The learned potential PET-MAD ranked its faces and endings, and with D3 chose the arrangement, and but for magnetic metals and some other magnets set the film's thinning and inner displacements and each slab's far face, which DFT holds as they are. r²SCAN+rVV10 in our DFT code (PAW, 480 eV, dipole correction) relaxed up to 6 Å on each side of the interface, and the same atoms of each slab alone, for up to three pairs of endings. The values are those of the pair with the highest work of separation less the cost of its two cuts, which is the potential's less what the bare slabs gain in DFT. Band edges are those of the unstrained bulk crystals in HSE06, plus any spin–orbit shift from r²SCAN in VASP, lined up by the atoms' potentials in each slab's middle, and followed to the interface along any field there.", "check_against_measurements": {"summary": "The valence offsets were compared with published measurements on 103 pairs, whatever face was measured, and the conduction offsets on 40, many of them derived from measured gaps. They were 0.91 and 0.93 eV off (root mean square). Half of the valence offsets were within 0.38 eV, but 19 missed by over 1 eV, and the worst by 3.9 eV. Sorted afterwards, those with a face that is said to be made neutral by a partly filled plane, or with a warning of a field, did no better than predicting no change, and those with a gap of over 6 eV were about 1.2 eV off. The work and the dipole are unchecked. About a fifth of the library was added after this comparison: most of its magnets, ordered alloys and semimetals, every crystal of over 24 atoms, and those with Pr, Nd or a noble gas.", "properties": {"valence offset": {"bar": "missed, with a mean error in a change of 0.92 eV, against a bar of 0.35 and 1.76 for predicting no change", "least_change_taken_as_resolved": "0.95 eV"}, "conduction offset": {"bar": "missed, with a mean error in a change of 0.70 eV, against a bar of 0.35 and 1.42 for predicting no change", "least_change_taken_as_resolved": "0.95 eV"}}}, "known_limit": "Our DFT code often warns that a k-mesh, which is shifted off Γ, lacks the crystal's symmetry. For 107 bulk crystals with that warning, the HSE06 gaps were within 0.1 eV of VASP's. Its effect on the slabs is untested.", "warnings": ["Nothing tests how far the two crystals would react in time, or whether this interface could be grown. Other faces, endings or oxygen contents can give very different values."], "caution": "Some of these results are doubtful; see the notes after them.", "substrate": {"formula": "Mg2Sn", "space_group": "Fm-3m", "lattice_lengths_A": [6.737, 6.737, 6.737], "face": "(111)", "cells_in_the_ending": 1, "outer_planes_before_relaxing": "Mg, Sn at 1.0 Å, Mg at 1.9 Å", "on_the_relaxed_bare_face": "each element's outermost atom lies at a depth of 0.0 Å for Mg and 0.6 Å for Sn", "hse06_gap_eV": 0.04, "r2scan_rvv10_gap_without_spin_orbit_coupling_eV": 0.2, "spin_orbit_coupling_included": true, "bare_ionisation_energy_eV": 3.21, "bare_electron_affinity_eV": 3.17}, "film": {"formula": "In6WO12", "space_group": "R-3", "lattice_lengths_A": [9.497, 9.497, 8.948], "face": "(0001)", "cells_in_the_ending": 1, "outer_planes_before_relaxing": "O₃, O₃ at 0.5 Å, In₃W at 0.9 Å, In₃ at 1.3 Å", "on_the_relaxed_bare_face": "each element's outermost atom lies at a depth of 0.0 Å for O, 0.8 Å for W and 0.9 Å for In", "note": "The lattice lengths are the unstrained crystal's, and the bare levels the strained film's.", "hse06_gap_eV": 3.72, "r2scan_rvv10_gap_without_spin_orbit_coupling_eV": 2.7, "spin_orbit_coupling_included": true, "bare_ionisation_energy_eV": 8.05, "bare_electron_affinity_eV": 4.33}, "fit": "1 cell of In₆WO₁₂(0001) on 4 of Mg₂Sn(111), with [1-210] along [10-1], in 78.6 Å² and 205 atoms; the film is strained by +0.3% and +0.3% in the plane and −0.1% along its normal", "values": {"valence_offset_eV": -4.15, "conduction_offset_eV": -0.47, "work_of_separation_J_per_m2": 1.0, "shortest_distance_across_A": 1.96, "interface_dipole_eV": 0.69, "alignment": "a broken gap (type III), with the lower conduction edge in In₆WO₁₂ and the higher valence edge in Mg₂Sn"}, "standard_errors": {"valence_offset_eV": 0.2, "conduction_offset_eV": 0.2, "interface_dipole_eV": 0.2}, "definitions": {"valence_offset_eV": "The film's valence edge less the substrate's.", "conduction_offset_eV": "The film's conduction edge less the substrate's.", "work_of_separation_J_per_m2": "The energy to part the interface into two relaxed slabs, with the film still strained.", "shortest_distance_across_A": "The shortest distance between an atom of the substrate and one of the film.", "interface_dipole_eV": "How far joining raises the film's levels against the substrate's, from where a common vacuum level puts them.", "standard_errors": "Rough allowances for tied endings, a field in a slab, charge in r²SCAN's bands or a semimetal's gap on the k-mesh. They aren't statistical, and leave out the method's own error."}, "search": ["the learned potential PET-MAD, with D3's dispersion, relaxed 32 placings, and has a work of separation of 1.15 J/m² for this one", "Mg₂Sn ends, before relaxing and in one cell of its face, in Mg, Sn at 1.0 Å, Mg at 1.9 Å", "In₆WO₁₂ ends, before relaxing and in one cell of its face, in O₃, O₃ at 0.5 Å, In₃W at 0.9 Å, In₃ at 1.3 Å"], "other_endings": [], "bonding": "shortest distance across 1.96 Å (O–Mg, the film's atom first); contacts within 1.17 times their covalent radii and 0.7 Å of both atoms' shortest: O–Mg 7.6 per nm² at 1.96–2.21 Å", "structure": {"cell_A": [[9.528, 0.0, 0.0], [-4.764, 8.252, 0.0], [0.0, 0.0, 56.0]], "symbols": "Mg Sn Mg Mg Sn Mg Mg Sn Mg Mg Sn Mg Mg Sn Mg Mg Sn Mg Mg Sn Mg Mg Sn Mg Mg Sn Mg Mg Sn Mg Mg Sn Mg Mg Sn Mg Mg Sn Mg Mg Sn Mg Mg Sn Mg Mg Sn Mg Mg Sn Mg Mg Sn Mg Mg Sn Mg Mg Sn Mg Mg Sn Mg Mg Sn Mg Mg Sn Mg Mg Sn Mg O O O O O O In In In W In In In O O O O O O O O O O O O In In In W In In In O O O O O O O O O O O O In In In W In In In O O O O O O O O O O O O In In In W In In In O O O O O O O O O O O O In In In W In In In O O O O O O O O O O O O In In In W In In In O O O O O O O O O O O O In In In W In In In O O O O O O", "substrate_atoms": 72, "positions_from_the_learned_potential_A": [[-4.76, 8.25, 6.59], [2.38, 1.37, 7.24], [0.0, 2.75, 8.33], [2.39, 1.37, 10.22], [0.0, 2.75, 11.22], [0.0, 0.0, 12.2], [0.0, 2.75, 14.14], [0.0, 0.0, 15.11], [2.38, 1.38, 16.09], [0.0, 0.0, 18.03], [2.38, 1.38, 19.0], [0.0, 2.75, 19.98], [2.38, 1.38, 21.92], [-0.0, 2.75, 22.89], [4.75, 8.22, 24.03], [0.03, 2.64, 25.79], [4.73, 8.2, 27.01], [2.22, 1.51, 27.97], [-2.38, 4.13, 6.59], [-0.0, 5.5, 7.24], [-2.38, 6.87, 8.33], [0.0, 5.5, 10.22], [-2.38, 6.88, 11.22], [-2.38, 4.13, 12.2], [-2.38, 6.88, 14.14], [-2.38, 4.13, 15.11], [0.0, 5.5, 16.09], [-2.38, 4.13, 18.03], [0.0, 5.5, 19.0], [-2.38, 6.88, 19.98], [0.0, 5.5, 21.92], [-2.38, 6.88, 22.89], [-2.38, 4.14, 23.76], [-2.42, 6.93, 25.97], [-2.37, 4.16, 26.51], [0.03, 5.11, 27.74], [0.0, 8.25, 6.59], [7.15, 1.37, 7.24], [4.77, 2.75, 8.33], [7.15, 1.37, 10.22], [4.76, 2.75, 11.22], [4.76, -0.0, 12.2], [4.76, 2.75, 14.14], [4.76, -0.0, 15.11], [7.15, 1.38, 16.09], [4.76, -0.0, 18.03], [7.15, 1.38, 19.0], [4.76, 2.75, 19.98], [7.15, 1.38, 21.92], [4.76, 2.75, 22.89], [0.01, 8.23, 24.03], [4.76, 2.69, 25.82], [-0.03, 8.22, 27.04], [7.14, 1.59, 27.65], [2.38, 4.13, 6.59], [4.76, 5.5, 7.24], [2.38, 6.87, 8.33], [4.77, 5.5, 10.22], [2.38, 6.88, 11.22], [2.38, 4.13, 12.2], [2.38, 6.88, 14.14], [2.38, 4.13, 15.11], [4.76, 5.5, 16.09], [2.38, 4.13, 18.03], [4.76, 5.5, 19.0], [2.38, 6.88, 19.98], [4.76, 5.5, 21.92], [2.38, 6.88, 22.89], [2.38, 4.13, 23.88], [2.38, 6.86, 25.99], [2.43, 4.09, 26.71], [4.85, 5.03, 28.22], [7.63, 3.22, 49.4], [5.18, 1.81, 49.41], [5.19, 4.63, 49.4], [8.84, 0.2, 48.96], [1.97, 2.27, 48.96], [-2.33, 7.18, 48.97], [3.43, 0.83, 48.5], [5.23, 6.63, 48.5], [-0.17, 2.19, 48.5], [6.0, 3.22, 48.58], [-1.08, 5.76, 48.06], [2.23, 8.09, 48.06], [2.58, 4.06, 48.06], [3.19, 6.06, 47.92], [0.35, 4.24, 47.92], [0.19, 7.61, 47.92], [4.36, 3.02, 47.29], [6.65, 4.76, 47.3], [7.01, 1.89, 47.3], [2.86, 0.54, 46.43], [5.26, 7.29, 46.43], [0.37, 1.83, 46.43], [-0.73, 5.83, 45.9], [2.11, 7.75, 45.9], [2.35, 4.33, 45.9], [3.45, 6.22, 45.59], [0.35, 3.93, 45.59], [-0.08, 7.76, 45.59], [1.24, 0.47, 45.35], [3.82, 2.95, 45.2], [-2.66, 5.25, 45.2], [7.33, 1.46, 45.2], [-1.52, 3.39, 44.82], [5.15, 1.41, 44.82], [4.86, 4.87, 44.82], [9.18, 0.32, 44.32], [1.91, 1.93, 44.33], [-2.59, 7.41, 44.33], [2.84, 6.12, 43.47], [0.58, 4.51, 43.47], [0.31, 7.28, 43.47], [4.02, 3.06, 42.95], [-2.66, 5.02, 42.96], [7.14, 1.58, 42.95], [-1.31, 3.49, 42.6], [5.14, 1.16, 42.6], [4.66, 5.0, 42.6], [1.24, 5.97, 42.41], [8.56, 0.2, 42.21], [2.11, 2.52, 42.21], [-2.18, 6.94, 42.21], [3.23, 0.63, 41.86], [5.15, 6.92, 41.86], [0.11, 2.12, 41.86], [-0.35, 5.82, 41.34], [1.91, 7.43, 41.35], [2.17, 4.66, 41.35], [-1.92, 3.37, 40.49], [5.34, 1.76, 40.49], [5.08, 4.53, 40.49], [8.78, 0.31, 39.97], [2.1, 2.27, 39.98], [-2.39, 7.08, 39.98], [3.46, 0.74, 39.62], [5.14, 6.67, 39.62], [-0.1, 2.25, 39.63], [6.01, 3.22, 39.43], [-0.97, 5.7, 39.23], [2.11, 8.02, 39.23], [2.59, 4.19, 39.23], [3.23, 6.13, 38.88], [0.39, 4.17, 38.88], [0.11, 7.62, 38.88], [4.41, 3.07, 38.36], [6.68, 4.68, 38.37], [6.94, 1.91, 38.37], [2.84, 0.62, 37.51], [-4.19, 7.26, 37.51], [0.31, 1.78, 37.51], [-0.75, 5.81, 36.99], [2.1, 7.77, 37.0], [2.38, 4.33, 37.0], [3.46, 6.24, 36.65], [0.37, 3.92, 36.65], [-0.1, 7.75, 36.65], [1.24, 0.47, 36.45], [3.79, 2.95, 36.25], [-2.65, 5.27, 36.25], [7.35, 1.44, 36.25], [-1.53, 3.38, 35.9], [5.15, 1.42, 35.9], [4.87, 4.87, 35.9], [9.18, 0.32, 35.38], [1.91, 1.93, 35.39], [-2.59, 7.41, 35.39], [2.8, 5.98, 34.47], [0.64, 4.35, 34.4], [0.42, 7.31, 34.43], [3.97, 3.09, 34.03], [-2.66, 5.06, 34.03], [7.13, 1.59, 33.91], [-1.29, 3.53, 33.66], [5.06, 1.26, 33.72], [4.71, 5.01, 33.78], [1.26, 5.99, 33.4], [8.56, 0.25, 33.22], [1.98, 2.69, 33.42], [-2.22, 7.03, 33.34], [3.14, 0.78, 32.88], [5.1, 6.93, 32.96], [0.11, 2.1, 32.67], [-0.46, 5.87, 32.53], [2.03, 7.2, 32.23], [1.98, 4.48, 32.16], [-1.87, 3.62, 31.52], [5.31, 1.75, 31.53], [5.06, 4.46, 31.74], [8.74, 0.22, 30.87], [1.99, 1.97, 29.99], [-2.47, 7.17, 31.11], [3.52, 0.64, 30.75], [5.09, 6.57, 30.83], [-0.33, 2.26, 30.51], [5.91, 3.26, 30.58], [-1.18, 5.56, 30.56], [2.13, 7.73, 30.03], [2.37, 4.13, 30.06], [3.43, 5.94, 29.67], [0.19, 4.24, 29.61], [0.06, 7.34, 30.09], [4.53, 3.26, 29.37], [6.39, 5.01, 29.61], [7.12, 2.12, 29.54]], "relaxed_positions_A": [[-4.76, 8.25, 6.59], [2.38, 1.37, 7.24], [0.0, 2.75, 8.33], [2.39, 1.37, 10.22], [0.0, 2.75, 11.22], [0.0, 0.0, 12.2], [0.0, 2.75, 14.14], [0.0, 0.0, 15.11], [2.38, 1.38, 16.09], [0.0, 0.0, 18.03], [2.38, 1.38, 19.0], [0.0, 2.75, 19.98], [2.38, 1.38, 21.92], [0.0, 2.75, 22.89], [4.76, 8.22, 23.99], [0.0, 2.67, 25.79], [4.72, 8.21, 27.04], [2.23, 1.51, 27.98], [-2.38, 4.13, 6.59], [-0.0, 5.5, 7.24], [-2.38, 6.87, 8.33], [0.0, 5.5, 10.22], [-2.38, 6.88, 11.22], [-2.38, 4.13, 12.2], [-2.38, 6.88, 14.14], [-2.38, 4.13, 15.11], [0.0, 5.5, 16.09], [-2.38, 4.13, 18.03], [0.0, 5.5, 19.0], [-2.38, 6.88, 19.98], [0.0, 5.5, 21.92], [-2.38, 6.88, 22.89], [-2.37, 4.14, 23.76], [-2.45, 6.91, 25.96], [-2.37, 4.17, 26.53], [0.02, 5.12, 27.74], [0.0, 8.25, 6.59], [7.15, 1.37, 7.24], [4.77, 2.75, 8.33], [7.15, 1.37, 10.22], [4.76, 2.75, 11.22], [4.76, 0.0, 12.2], [4.76, 2.75, 14.14], [4.76, 0.0, 15.11], [7.15, 1.38, 16.09], [4.76, 0.0, 18.03], [7.15, 1.38, 19.0], [4.76, 2.75, 19.98], [7.15, 1.38, 21.92], [4.76, 2.75, 22.89], [0.0, 8.23, 23.96], [4.77, 2.74, 25.83], [-0.06, 8.24, 27.05], [7.13, 1.59, 27.63], [2.38, 4.13, 6.59], [4.76, 5.5, 7.24], [2.38, 6.87, 8.33], [4.77, 5.5, 10.22], [2.38, 6.88, 11.22], [2.38, 4.13, 12.2], [2.38, 6.88, 14.14], [2.38, 4.13, 15.11], [4.76, 5.5, 16.09], [2.38, 4.13, 18.03], [4.76, 5.5, 19.0], [2.38, 6.88, 19.98], [4.76, 5.5, 21.92], [2.38, 6.88, 22.89], [2.38, 4.13, 23.84], [2.36, 6.88, 25.98], [2.42, 4.1, 26.71], [4.88, 5.05, 28.2], [7.63, 3.21, 49.39], [5.18, 1.81, 49.39], [5.19, 4.63, 49.39], [8.84, 0.2, 48.95], [1.97, 2.27, 48.95], [-2.33, 7.18, 48.95], [3.43, 0.83, 48.49], [5.23, 6.63, 48.49], [-0.18, 2.18, 48.49], [6.0, 3.22, 48.57], [-1.08, 5.76, 48.05], [2.23, 8.08, 48.04], [2.58, 4.05, 48.05], [3.19, 6.06, 47.91], [0.34, 4.23, 47.91], [0.19, 7.61, 47.91], [4.36, 3.02, 47.28], [6.65, 4.76, 47.28], [7.01, 1.89, 47.28], [2.86, 0.54, 46.42], [5.26, 7.28, 46.41], [0.37, 1.83, 46.41], [-0.73, 5.82, 45.88], [2.11, 7.75, 45.88], [2.35, 4.33, 45.88], [3.45, 6.22, 45.58], [0.35, 3.92, 45.58], [-0.08, 7.76, 45.58], [1.24, 0.47, 45.34], [3.82, 2.95, 45.18], [-2.66, 5.24, 45.19], [7.33, 1.46, 45.19], [-1.53, 3.38, 44.81], [5.15, 1.4, 44.81], [4.86, 4.86, 44.81], [9.17, 0.31, 44.31], [1.91, 1.93, 44.31], [-2.59, 7.41, 44.31], [2.84, 6.12, 43.46], [0.58, 4.51, 43.46], [0.31, 7.27, 43.46], [4.02, 3.06, 42.94], [-2.67, 5.02, 42.94], [7.14, 1.57, 42.94], [-1.31, 3.49, 42.59], [5.13, 1.16, 42.59], [4.66, 5.0, 42.59], [1.24, 5.97, 42.39], [8.55, 0.19, 42.2], [2.11, 2.52, 42.2], [-2.18, 6.93, 42.2], [3.23, 0.62, 41.85], [5.15, 6.91, 41.85], [0.11, 2.11, 41.85], [-0.35, 5.82, 41.33], [1.91, 7.43, 41.33], [2.17, 4.66, 41.33], [-1.92, 3.37, 40.48], [5.34, 1.76, 40.48], [5.07, 4.52, 40.48], [8.78, 0.31, 39.96], [2.1, 2.27, 39.96], [-2.39, 7.07, 39.96], [3.45, 0.74, 39.61], [5.13, 6.66, 39.61], [-0.1, 2.25, 39.61], [6.0, 3.22, 39.42], [-0.97, 5.69, 39.22], [2.11, 8.02, 39.22], [2.58, 4.18, 39.22], [3.23, 6.13, 38.87], [0.38, 4.16, 38.87], [0.11, 7.61, 38.87], [4.41, 3.06, 38.35], [6.68, 4.68, 38.35], [6.94, 1.91, 38.35], [2.84, 0.62, 37.5], [-4.19, 7.26, 37.5], [0.31, 1.77, 37.5], [-0.75, 5.81, 36.98], [2.1, 7.77, 36.98], [2.37, 4.32, 36.98], [3.45, 6.24, 36.63], [0.37, 3.91, 36.63], [-0.1, 7.75, 36.63], [1.24, 0.47, 36.44], [3.79, 2.94, 36.24], [-2.65, 5.27, 36.24], [7.35, 1.43, 36.24], [-1.53, 3.38, 35.89], [5.15, 1.41, 35.89], [4.87, 4.86, 35.89], [9.17, 0.31, 35.37], [1.91, 1.93, 35.38], [-2.59, 7.41, 35.38], [2.79, 5.98, 34.5], [0.64, 4.33, 34.43], [0.41, 7.3, 34.45], [3.96, 3.09, 34.05], [-2.66, 5.06, 34.04], [7.13, 1.59, 33.93], [-1.28, 3.54, 33.61], [5.07, 1.25, 33.68], [4.7, 5.01, 33.74], [1.27, 5.98, 33.38], [8.55, 0.26, 33.15], [1.99, 2.67, 33.38], [-2.22, 7.03, 33.31], [3.15, 0.78, 32.87], [5.1, 6.94, 32.97], [0.11, 2.1, 32.66], [-0.46, 5.84, 32.54], [2.02, 7.21, 32.24], [1.99, 4.51, 32.16], [-1.86, 3.63, 31.5], [5.3, 1.77, 31.52], [5.04, 4.46, 31.73], [8.72, 0.21, 30.87], [2.0, 1.97, 29.98], [-2.46, 7.16, 31.13], [3.54, 0.62, 30.7], [5.11, 6.56, 30.82], [-0.32, 2.25, 30.46], [5.92, 3.26, 30.55], [-1.17, 5.56, 30.53], [2.14, 7.69, 29.95], [2.37, 4.13, 30.01], [3.46, 5.92, 29.65], [0.2, 4.23, 29.59], [0.07, 7.31, 30.02], [4.57, 3.26, 29.32], [6.39, 5.03, 29.62], [7.13, 2.15, 29.51]], "largest_force_eV_per_A": 0.053}, "notes_on_the_results": {"warnings": ["r²SCAN all but closes Mg₂Sn's gap, so its edges are less sure.", "The slab of In₆WO₁₂ carries a field, by which its levels are put 0.38 eV lower at the interface than in its middle. The values are less sure for that.", "In r²SCAN's narrower gaps the two crystals' bands overlap, so charge that passes between them may make the offsets too small."]}, "run_times": ["structure search with the learned potential PET-MAD and D3 (205 atoms): 514 s on 16 vCPUs (Intel Xeon).", "r²SCAN+rVV10 potentials and edges of a bulk crystal in our DFT code, 2 runs (3 to 19 atoms): 4 to 9 s each on 16 vCPUs (AMD EPYC, Intel Xeon).", "HSE06 band edges of a bulk crystal in our DFT code (3 atoms): 6 s on 16 vCPUs (AMD EPYC).", "HSE06 band edges of a bulk crystal in our DFT code (19 atoms): 12 s on 60 vCPUs (AMD EPYC).", "r²SCAN+rVV10 relaxation of a slab in our DFT code, 3 runs (72 to 205 atoms): 65 to 576 s each on 16 vCPUs (Intel Xeon).", "r²SCAN+rVV10 single point of a slab in our DFT code (205 atoms): 472 s on 60 vCPUs (Intel Xeon).", "r²SCAN+rVV10 single point of a slab in our DFT code, 2 runs (72 to 133 atoms): 162 to 179 s each on 16 vCPUs (Intel Xeon)."]}